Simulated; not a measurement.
{"property": "how strain changes a point defect's energies", "host": "silicon", "formula": "Si", "defect": "Be on a site of Si", "symbol": "Be_Si", "method": "Plane-wave PAW DFT, in a supercell of 256 sites with one k-point away from Γ, Gaussian smearing of 0.01 eV and no symmetry, at 0 K and without vibrations, dispersion or spin–orbit coupling. Each charge starts from its own lowest site, structure and spin, which a search of many sites, rebonded shapes and random moves had found in r²SCAN and HSE06, without strain. Other low shapes or spins were tried again here, and any that came lower was taken. HSE06 relaxed the atoms to 0.005 eV/Å without strain, and to 0.01 at each strain of the series. DD-r²SCAN and r²SCAN each moved the atoms again, without strain. Each method has its own lattice and elastic constants, and its cutoff's middle is 390 eV in HSE06, 450 eV in DD-r²SCAN and 450 eV in r²SCAN. DD-r²SCAN is a dielectric-dependent global hybrid on r²SCAN, whose 8.5% of exact exchange is the inverse of r²SCAN's optical permittivity. G₀W₀ gives only the slope of the host's gap, on r²SCAN's orbitals and lattice and among 6×6×6 k-points, and warned that its gap or screening isn't converged. Each relaxed cell was searched for lower electronic states, with an open shell's net spin held. A strained one starts from the unstrained structure and magnetic order, so another form may come lower under strain. Dipoles come from the stress less the perfect supercell's, averaged over the defect's own symmetry. Charged formation energies have Kumagai and Oba's correction, with r²SCAN's static permittivity and its slope in the strain. Their dipoles take the band edge's own slope, in place of the program's estimated offset.", "known_error": "Against measurements, and as a share of their mean size, HSE06 missed the volumes of 12 dopants in Si, Ge, GaAs and diamond by 20% on average, the pressure shifts of 16 levels in Si, Ge, GaAs and InP by 19%, and the traceless dipoles of 6 defects in Si and diamond by 26%, with every clear sign right. Most of those levels' shifts are largely the band's own. No other host was checked, and so no oxide or nitride.", "definitions": "Strain and stress are positive in tension. The conventional cell's a lies along x and its b in the plane of x and y, and tensors are listed as xx, yy, zz, yz, xz and xy. The elastic dipole is minus the formation energy's slope in the strain, with the atoms' chemical potentials fixed. The relaxation volume is that energy's slope in the pressure, where 1 Å³ is 6.24 meV/GPa. It's the crystal's change of volume at a fixed number of sites. An atom's listed neighbours are only its nearest, and may leave out bonds that are over about a tenth longer. A charged defect's values depend on where its electrons go, and have the Fermi level tied to the valence band's top unless they name the conduction band. Where a strain splits either edge, dipoles and slopes take its mean, while the series takes the highest valence state and the lowest conduction one. Under biaxial strain the crystal is a film on the named plane with a free face, and under uniaxial stress a bar along the named direction with free sides, both by linear elasticity. Slopes are for the printed orientation under each equivalent plane or direction. The series takes at each sign the one that lowers the energy most, as if the defect could turn. Each charge is oriented and turned by itself, so the difference of two charges' printed slopes needn't be a level's.", "notes": ["At the charge 0: Another spin lay close in the search, so the spin is uncertain."], "host_crystal": {"space_group": "Fd-3m", "a_b_c_Å": {"HSE06": [5.439, 5.439, 5.439], "DD-r²SCAN": [5.438, 5.438, 5.438], "r²SCAN": [5.444, 5.444, 5.444]}, "volume_per_atom_Å3": {"HSE06": 20.11, "DD-r²SCAN": 20.1, "r²SCAN": 20.17}, "bulk_modulus_GPa": {"HSE06": 98, "DD-r²SCAN": 99, "r²SCAN": 97}, "elastic_constants_in_HSE06_GPa": {"C11": 169, "C12": 63, "C44": 81}, "band_gap_eV": {"HSE06": 1.14, "DD-r²SCAN": 1.13, "r²SCAN": 0.77}, "gap_under_pressure_meV_per_GPa": {"HSE06": -17.8, "DD-r²SCAN": -17.0, "r²SCAN": -17.7, "G₀W₀": -15.4}, "dipole_to_add_per_unit_charge_for_the_conduction_band_in_HSE06_eV": [-1.7, -1.7, -1.7, 0.0, 0.0, 0.0]}, "states": [{"charge": 0, "net_spin_μB": 2, "structure_in_HSE06": {"point_group_within_0.04_Å": "3m", "in_words": "One Be has 4 Si at 2.18 to 2.29 Å, and lies on a site of Si, which in the perfect crystal has 4 neighbours at a mean 2.35 Å. The largest moments, in μB, are 0.18 on Be, 0.18 on Si, 0.18 on Si and 0.18 on Si.", "nearest_atoms_Å": ["Be 0.00 0.00 0.00", "Si 1.26 1.26 -1.25", "Si -1.37 -1.37 -1.23", "Si 1.23 -1.37 1.37", "Si -1.37 1.23 1.37"]}, "Bader_charges_and_volumes_in_HSE06": "Be +1.40 e and 3.6 Å³", "elastic_dipole_eV": {"HSE06": [-3.6, -3.6, -3.6, -2.5, -2.5, 2.5], "DD-r²SCAN": [-3.6, -3.6, -3.6, -2.6, -2.6, 2.6], "r²SCAN": [-3.7, -3.7, -3.7, -2.5, -2.5, 2.5]}, "relaxation_volume_Å3": {"HSE06": -5.9, "DD-r²SCAN": -5.8, "r²SCAN": -6.1}, "slopes_of_the_formation_energy": {"meV_per_%_of_biaxial_strain": {"(0 0 1), (0 1 0), (1 0 0)": {"HSE06": 45, "DD-r²SCAN": 45, "r²SCAN": 47}}, "meV_per_%_of_strain_under_uniaxial_stress": {"[1 1 0], [1 0 -1], [0 1 -1]": {"HSE06": -6, "DD-r²SCAN": -6, "r²SCAN": -5}, "[1 -1 0], [0 1 1], [1 0 1]": {"HSE06": 48, "DD-r²SCAN": 48, "r²SCAN": 49}}}}, {"charge": -1, "net_spin_μB": 1, "structure_in_HSE06": {"point_group_within_0.04_Å": "3m", "in_words": "One Be has 3 Si at 2.20 Å and 1 Si at 2.36 Å, and lies on a site of Si, which in the perfect crystal has 4 neighbours at a mean 2.35 Å. The largest moments, in μB, are 0.23 on Si and 0.10 on Be.", "nearest_atoms_Å": ["Be 0.00 0.00 0.00", "Si -1.38 -1.21 -1.21", "Si 1.21 1.38 -1.21", "Si 1.21 -1.21 1.38", "Si -1.36 1.36 1.36"]}, "Bader_charges_and_volumes_in_HSE06": "Be +1.42 e and 3.3 Å³", "elastic_dipole_eV": {"HSE06": [-4.0, -4.0, -4.0, -2.3, 2.3, 2.3], "DD-r²SCAN": [-4.0, -4.0, -4.0, -2.3, 2.3, 2.3], "r²SCAN": [-4.1, -4.1, -4.1, -2.4, 2.4, 2.4]}, "relaxation_volume_Å3": {"HSE06": -6.5, "DD-r²SCAN": -6.4, "r²SCAN": -6.8}, "relaxation_volume_with_the_Fermi_level_at_the_conduction_band_Å3": {"HSE06": -3.7, "DD-r²SCAN": -3.7, "r²SCAN": -3.9}, "slopes_of_the_formation_energy": {"meV_per_%_of_biaxial_strain": {"(0 0 1), (0 1 0), (1 0 0)": {"HSE06": 50, "DD-r²SCAN": 50, "r²SCAN": 52}}, "meV_per_%_of_strain_under_uniaxial_stress": {"[1 1 0], [1 0 1], [0 1 -1]": {"HSE06": -1, "DD-r²SCAN": -1, "r²SCAN": -1}, "[1 -1 0], [1 0 -1], [0 1 1]": {"HSE06": 48, "DD-r²SCAN": 48, "r²SCAN": 50}}}}, {"charge": -2, "net_spin_μB": 0, "structure_in_HSE06": {"point_group_within_0.04_Å": "-43m", "in_words": "One Be has 4 Si at 2.20 Å, and lies on a site of Si, which in the perfect crystal has 4 neighbours at a mean 2.35 Å.", "nearest_atoms_Å": ["Be 0.00 0.00 0.00", "Si 1.27 -1.27 1.27", "Si -1.27 1.27 1.27", "Si -1.27 -1.27 -1.27", "Si 1.27 1.27 -1.27"]}, "Bader_charges_and_volumes_in_HSE06": "Be +1.44 e and 3.0 Å³", "elastic_dipole_eV": {"HSE06": [-4.6, -4.6, -4.6, 0.0, 0.0, 0.0], "DD-r²SCAN": [-4.5, -4.5, -4.5, 0.0, 0.0, 0.0], "r²SCAN": [-4.5, -4.5, -4.5, 0.0, 0.0, 0.0]}, "relaxation_volume_Å3": {"HSE06": -7.5, "DD-r²SCAN": -7.3, "r²SCAN": -7.4}, "relaxation_volume_with_the_Fermi_level_at_the_conduction_band_Å3": {"HSE06": -1.8, "DD-r²SCAN": -1.8, "r²SCAN": -1.8}, "slopes_of_the_formation_energy": {"meV_per_%_of_biaxial_strain": {"(0 0 1), (0 1 0), (1 0 0)": {"HSE06": 58, "DD-r²SCAN": 57, "r²SCAN": 57}}, "meV_per_%_of_strain_under_uniaxial_stress": {"[1 1 0], [1 -1 0], [1 0 -1], [0 1 1], [1 0 1], [0 1 -1]": {"HSE06": 27, "DD-r²SCAN": 27, "r²SCAN": 27}}}}], "levels": [{"transition": "(0/-1)", "above_the_valence_band_eV": {"HSE06": 0.09, "DD-r²SCAN": 0.13, "r²SCAN": 0.02}, "growth_of_its_distance_from_the_valence_band_meV_per_GPa": {"HSE06": -4, "DD-r²SCAN": -4, "r²SCAN": -4}, "growth_of_its_distance_from_the_conduction_band_meV_per_GPa": {"HSE06": -13, "DD-r²SCAN": -13, "r²SCAN": -14}}, {"transition": "(-1/-2)", "above_the_valence_band_eV": {"HSE06": 0.41, "DD-r²SCAN": 0.43, "r²SCAN": 0.29}, "growth_of_its_distance_from_the_valence_band_meV_per_GPa": {"HSE06": -6, "DD-r²SCAN": -5, "r²SCAN": -4}, "growth_of_its_distance_from_the_conduction_band_meV_per_GPa": {"HSE06": -12, "DD-r²SCAN": -12, "r²SCAN": -13}}], "agreement_of_the_methods": "Each of the defect's volumes and slopes has 3 methods. Of the 15 that aren't close to zero, they agree on every sign, and their range is a median 4% of the largest size. They agree on the order of the charges' volumes.", "series_in_HSE06": {"hydrostatic_pressure": {"volume_change_%": [-1.5, 0.0, 1.5], "pressure_GPa": [1.52, 0.0, -1.42], "band_gap_eV": [1.109, 1.136, 1.162], "charge_0": {"change_in_formation_energy_meV": [-58, 0, 50], "mean_distance_from_Be_to_its_4_nearest_Si_Å": [2.241, 2.261, 2.28]}, "charge_-1": {"change_in_formation_energy_meV": [-64, 0, 56], "mean_distance_from_Be_to_its_4_nearest_Si_Å": [2.222, 2.241, 2.26]}, "charge_-2": {"change_in_formation_energy_meV": [-73, 0, 65], "mean_distance_from_Be_to_its_4_nearest_Si_Å": [2.186, 2.202, 2.218]}, "(0/-1)_above_the_valence_band_eV": [0.085, 0.092, 0.098], "(-1/-2)_above_the_valence_band_eV": [0.402, 0.411, 0.42]}, "biaxial_strain_on_(0 0 1)_unless_another_is_named": {"strain_%": [-2.0, -1.0, 0.0, 1.0, 2.0], "stress_GPa": [-3.92, -1.9, 0.0, 1.8, 3.49], "volume_change_per_unit_strain": 1.26, "band_gap_eV": [0.89, 1.015, 1.136, 0.965, 0.799], "rise_of_the_valence_top_beyond_its_mean_slope_meV": [97, 46, 0, 86, 169], "what_spin–orbit_coupling_would_add_to_that_rise_meV": [0, 0, 0, -14, -16], "charge_0": {"change_in_formation_energy_meV": [-267, -106, 0, 10, 0], "mean_distance_from_Be_to_its_4_nearest_Si_Å": [2.223, 2.238, 2.261, 2.277, 2.293]}, "charge_-1": {"change_in_formation_energy_meV": [-298, -133, 0, -61, -154], "mean_distance_from_Be_to_its_4_nearest_Si_Å": [2.206, 2.22, 2.241, 2.25, 2.258]}, "charge_-2": {"change_in_formation_energy_meV": [-321, -152, 0, -117, -236], "mean_distance_from_Be_to_its_4_nearest_Si_Å": [2.176, 2.19, 2.202, 2.215, 2.229]}, "(0/-1)_above_the_valence_band_eV": [0.06, 0.065, 0.092, 0.021, -0.062], "notes": ["At +2%, (0/-1) lies in the valence band, so the charge 0 isn't stable in the gap there, though the supercell holds it."], "(-1/-2)_above_the_valence_band_eV": [0.389, 0.392, 0.411, 0.354, 0.328]}, "uniaxial_stress_along_[1 1 0]_unless_another_is_named": {"strain_%": [-1.0, 0.0, 1.0], "stress_GPa": [-1.76, 0.0, 1.7], "volume_change_per_unit_strain": 0.59, "band_gap_eV": [1.027, 1.136, 1.048], "rise_of_the_valence_top_beyond_its_mean_slope_meV": [74, 0, 40], "what_spin–orbit_coupling_would_add_to_that_rise_meV": [-13, 0, -5], "charge_0": {"direction": ["[1 -1 0]", null, "[1 1 0]"], "change_in_formation_energy_meV": [-55, 0, -26], "mean_distance_from_Be_to_its_4_nearest_Si_Å": [2.252, 2.261, 2.268]}, "charge_-1": {"direction": ["[1 -1 0]", null, "[1 1 0]"], "change_in_formation_energy_meV": [-152, 0, -41], "mean_distance_from_Be_to_its_4_nearest_Si_Å": [2.227, 2.241, 2.247]}, "charge_-2": {"change_in_formation_energy_meV": [-176, 0, -54], "mean_distance_from_Be_to_its_4_nearest_Si_Å": [2.196, 2.202, 2.208]}, "(0/-1)_above_the_valence_band_eV": [-0.005, 0.092, 0.077], "notes": ["At -1%, (0/-1) lies in the valence band, so the charge 0 isn't stable in the gap there, though the supercell holds it."], "(-1/-2)_above_the_valence_band_eV": [0.387, 0.411, 0.398]}}, "run_times": ["r²SCAN relaxation and search for lower states of the perfect supercell, in the DFT code (256 atoms): 158 s on 16 vCPUs (AMD EPYC).", "r²SCAN relaxation, in the DFT code, 2 runs (256 atoms): 186 to 350 s each on 8 vCPUs (Intel Xeon).", "HSE06 relaxation and search for lower states of the perfect supercell, in the DFT code (256 atoms): 30 s on one H200.", "HSE06 relaxation, in the DFT code, 2 runs (256 atoms): 16 to 20 s each on one H200.", "HSE06 relaxation and search for lower states, in the DFT code, 4 runs (256 atoms): 38 to 86 s each on one H200.", "HSE06 relaxations and searches for lower states under strain of the perfect supercell, in the DFT code, 2 runs (256 atoms): 59 to 105 s each on one H100.", "HSE06 relaxations and searches for lower states under strain of the perfect supercell, in the DFT code, 2 runs (256 atoms): 61 to 65 s each on one H200.", "HSE06 relaxations and searches for lower states under strain, in the DFT code, 3 runs (256 atoms): 244 to 326 s each on one H200.", "DD-r²SCAN relaxation and search for lower states of the perfect supercell, in the DFT code (256 atoms): 47 s on one H200.", "DD-r²SCAN relaxation and search for lower states, in the DFT code, 3 runs (256 atoms): 44 to 78 s each on one H200.", "r²SCAN relaxation and search for lower states, in the DFT code, 3 runs (256 atoms): 199 to 374 s each on 16 vCPUs (AMD EPYC, Intel Xeon)."]}